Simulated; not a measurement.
{"material": "Pm-3n Mo₃Si(100) on Pnma GeS(001)", "family": "metals on semiconductors and insulators", "design": {"substrate": "GeS", "film": "Mo3Si", "fit": 1}, "method": "One abrupt interface between two stoichiometric slabs in vacuum, at 0 K, with the film strained to the substrate. Indices are on the axes of each space group's standard setting. Each crystal was relaxed beforehand in r²SCAN+rVV10 in VASP. The learned potential PET-MAD ranked its faces and endings, and with D3 chose the arrangement, and but for magnetic metals and some other magnets set the film's thinning and inner displacements and each slab's far face, which DFT holds as they are. r²SCAN+rVV10 in our DFT code (PAW, 480 eV, dipole correction) relaxed up to 6 Å on each side of the interface, and the same atoms of each slab alone, for up to three pairs of endings. The values are those of the pair with the highest work of separation less the cost of its two cuts, which is the potential's less what the bare slabs gain in DFT. Band edges are those of the unstrained bulk crystals in HSE06, plus any spin–orbit shift from r²SCAN in VASP, lined up by the atoms' potentials in each slab's middle, and followed to the interface along any field there.", "check_against_measurements": {"summary": "The barriers were compared with published measurements on 249 pairs, whatever face was measured and with a pair's two barriers related by its measured gap, and were 0.45 eV off for electrons and 0.53 for holes (root mean square), with the largest misses on wide gaps. Their differences between two substrates under one metal beat predicting none, though for electrons only narrowly without the gaps of over 5 eV, but those between two metals on one substrate didn't: they were 0.44 eV off against 0.38, though 70% of those measured at 0.2 eV or more had the right sign. The works were compared with those of 62 pairs, mostly from liquid drops on ceramics or glass and then raised by 28% (the median by which the solid metals' calculated surface energies exceed their liquids' measured surface tensions), and were 0.76 J/m² too high on average, most of all on nitrides, SiC and diamond, and their differences were worse than predicting none (1.04 against 0.54 J/m²). The dipole is unchecked. Where two metals' barriers were calculated to differ by 0.65 eV or more, the measured difference was typically a third of that, so a ranking of metals is the calculation's, and may not hold in real contacts. The 25 electron barriers that were calculated at 0.6 eV or less, with 1.5 eV or more for holes, were 0.5 eV too low on average. About a fifth of the library was added after this comparison: most of its magnets, ordered alloys and semimetals, every crystal of over 24 atoms, and those with Pr, Nd or a noble gas. Eleven electron barriers with those metals, seven of them Cr's, were then 0.77 eV off, or 0.43 without Cr on BN, which was 2.2 eV too low. Three more were stopped unfinished.", "properties": {"electron barrier": {"bar": "missed, with an error in a change of substrate of 0.63 eV, against a bar of 0.40 and 1.31 for predicting no change", "least_change_taken_as_resolved": "0.65 eV"}, "hole barrier": {"bar": "missed, with an error in a change of substrate of 0.80 eV, against a bar of 0.40 and 1.71 for predicting no change", "least_change_taken_as_resolved": "0.8 eV"}}, "failed": {"a barrier's change between two metals on one substrate": "an error of 0.44 eV, against a bar of 0.40 and 0.38 for predicting no change", "work of separation": "an error in a change of 1.04 J/m², against a bar of 0.45 and 0.54 for predicting no change"}}, "known_limit": "Against measurements of liquid metals on crystals with a gap, this method's works of separation did worse than predicting no change. They are those of ideal, clean faces, and can be many times the measured ones, above all on diamond, SiC and nitrides.", "warnings": ["Nothing tests how far the two crystals would react in time, or whether this interface could be grown. Other faces, endings or oxygen contents can give very different values."], "caution": "Some of these results are doubtful; see the notes after them.", "substrate": {"formula": "GeS", "space_group": "Pnma", "lattice_lengths_A": [10.519, 3.602, 4.409], "face": "(001)", "cells_in_the_ending": 1, "outer_planes_before_relaxing": "Ge, S₂ at 1.6 Å, Ge at 2.2 Å", "on_the_relaxed_bare_face": "each element's outermost atom lies at a depth of 0.0 Å for Ge and 1.2 Å for S", "hse06_gap_eV": 1.69, "r2scan_rvv10_gap_without_spin_orbit_coupling_eV": 1.3, "spin_orbit_coupling_included": true, "bare_ionisation_energy_eV": 5.12, "bare_electron_affinity_eV": 3.43}, "film": {"formula": "Mo3Si", "space_group": "Pm-3n", "lattice_lengths_A": [4.884, 4.884, 4.884], "face": "(100)", "cells_in_the_ending": 1, "outer_planes_before_relaxing": "Mo, Mo₂Si at 1.2 Å, Mo at 2.4 Å", "on_the_relaxed_bare_face": "each element's outermost atom lies at a depth of 0.0 Å for Mo and 1.0 Å for Si", "note": "The lattice lengths are the unstrained crystal's, and the bare levels the strained film's.", "bare_work_function_eV": 4.07}, "fit": "3 cells of Mo₃Si(100) on 2 of GeS(001), with [011] along [010], in 75.8 Å² and 140 atoms; the film is strained by +4.3% and +1.5% in the plane and −1.0% along its normal", "values": {"electron_barrier_eV": 1.34, "hole_barrier_eV": 0.35, "work_of_separation_J_per_m2": 2.41, "shortest_distance_across_A": 2.32, "interface_dipole_eV": -0.7}, "standard_errors": {}, "definitions": {"electron_barrier_eV": "The substrate's conduction edge less the Fermi level.", "hole_barrier_eV": "The Fermi level less the substrate's valence edge.", "work_of_separation_J_per_m2": "The energy to part the interface into two relaxed slabs, with the film still strained.", "shortest_distance_across_A": "The shortest distance between an atom of the substrate and one of the film.", "interface_dipole_eV": "How far joining raises the film's levels against the substrate's, from where a common vacuum level puts them."}, "search": ["the learned potential PET-MAD, with D3's dispersion, relaxed 32 placings of 2 pairs of endings, and has a work of separation of 2.34 J/m² for this one", "GeS ends, before relaxing and in one cell of its face, in Ge, S₂ at 1.6 Å, Ge at 2.2 Å", "Mo₃Si ends, before relaxing and in one cell of its face, in Mo, Mo₂Si at 1.2 Å, Mo at 2.4 Å"], "other_endings": ["in the same DFT with Mo₃Si ending in Mo₂Si, Mo at 1.2 Å, Mo₂Si at 2.4 Å, which ranks 0.79 J/m² behind: electron barrier 1.22 eV, hole barrier 0.47 eV, dipole −0.03 eV and work of separation 1.62 J/m², with a bare work function of 4.62 eV for Mo₃Si and Mo–S nearest across (its joined cell's furthest atom, of S, moved 4.26 Å; less sure, for a rearranged joined cell and the start of a reaction or of mixing)"], "bonding": "shortest distance across 2.32 Å (Mo–S, the film's atom first); contacts within 1.17 times their covalent radii and 0.7 Å of both atoms' shortest: Mo–S 9.2 per nm² at 2.32–2.67 Å, Mo–Ge 15.8 per nm² at 2.49–3.10 Å", "structure": {"cell_A": [[-7.204, 0.0, 0.0], [-3.602, -10.519, 0.0], [0.0, 0.0, 48.0]], "symbols": "Ge S S Ge Ge S S Ge Ge S S Ge Ge S S Ge Ge S S Ge Ge S S Ge Ge S S Ge Ge S S Ge Ge S S Ge Ge S S Ge Ge S S Ge Ge S S Ge Ge S S Ge Ge S S Ge Ge S S Ge Ge S S Ge Ge S S Ge Ge S S Ge Ge S S Ge Ge S S Ge Mo Mo Si Mo Mo Mo Si Mo Mo Mo Si Mo Mo Mo Si Mo Mo Mo Si Mo Mo Mo Si Mo Mo Mo Si Mo Mo Mo Si Mo Mo Mo Si Mo Mo Mo Si Mo Mo Mo Si Mo Mo Mo Si Mo Mo Mo Si Mo Mo Mo Si Mo Mo Mo Si Mo", "substrate_atoms": 80, "positions_from_the_learned_potential_A": [[-4.5, -10.05, 7.2], [-6.3, -9.04, 8.47], [-4.5, -1.59, 8.49], [-6.31, -6.6, 8.96], [-6.3, -1.27, 10.08], [-4.5, -6.89, 10.54], [-6.3, -3.63, 10.66], [-4.5, -9.26, 11.27], [-4.5, -3.94, 12.26], [-6.3, -8.91, 12.85], [-4.5, -1.59, 12.96], [-6.3, -6.56, 13.51], [-6.3, -1.3, 14.56], [-4.5, -6.85, 15.11], [-6.3, -3.66, 15.17], [-4.5, -9.22, 15.72], [-4.5, -3.96, 16.76], [-6.3, -8.92, 17.31], [-4.5, -1.59, 17.37], [-6.3, -6.56, 17.92], [-6.3, -1.3, 18.97], [-4.5, -6.85, 19.52], [-6.3, -3.66, 19.58], [-4.5, -9.22, 20.13], [-4.5, -3.96, 21.17], [-6.3, -8.92, 21.72], [-4.5, -1.59, 21.78], [-6.3, -6.56, 22.33], [-6.3, -1.3, 23.38], [-4.5, -6.85, 23.93], [-6.36, -3.64, 23.97], [-4.5, -9.17, 24.53], [-4.5, -3.99, 25.52], [-6.26, -9.02, 26.1], [-4.54, -1.75, 26.2], [-6.25, -8.16, 28.29], [-5.84, -2.06, 28.03], [-4.38, -10.47, 29.39], [-6.33, -4.39, 28.11], [-4.5, -5.46, 29.13], [-8.1, -10.05, 7.2], [-9.9, -9.04, 8.47], [-0.9, -1.59, 8.49], [-2.7, -6.6, 8.96], [-2.7, -1.27, 10.08], [-8.11, -6.89, 10.54], [-2.7, -3.63, 10.66], [-8.1, -9.26, 11.27], [-8.1, -3.94, 12.26], [-9.9, -8.91, 12.85], [-0.9, -1.59, 12.96], [-2.7, -6.56, 13.51], [-2.7, -1.3, 14.56], [-8.1, -6.85, 15.11], [-2.7, -3.66, 15.17], [-8.1, -9.22, 15.72], [-8.1, -3.96, 16.76], [-9.91, -8.92, 17.31], [-0.9, -1.59, 17.37], [-2.7, -6.56, 17.92], [-2.7, -1.3, 18.97], [-8.1, -6.85, 19.52], [-2.7, -3.66, 19.58], [-8.1, -9.22, 20.13], [-8.1, -3.96, 21.17], [-9.91, -8.92, 21.72], [-0.9, -1.59, 21.78], [-2.7, -6.56, 22.33], [-2.7, -1.3, 23.38], [-8.1, -6.84, 23.94], [-2.67, -3.61, 24.0], [-8.08, -9.18, 24.56], [-8.08, -4.09, 25.63], [-9.91, -9.0, 26.08], [-0.8, -1.84, 26.94], [-9.87, -8.06, 28.21], [-2.36, -2.24, 28.79], [-8.13, -9.58, 28.9], [-2.64, -4.46, 28.16], [-8.01, -6.68, 28.99], [-3.43, -3.53, 40.68], [-5.11, -5.18, 40.68], [-6.08, -2.6, 40.8], [-4.27, -0.85, 39.91], [-5.18, -3.48, 38.46], [-6.97, -1.72, 38.46], [-2.47, -2.6, 38.49], [-4.28, -0.85, 37.38], [-3.37, -3.48, 36.13], [-5.18, -5.23, 36.13], [-6.08, -2.6, 36.13], [-4.27, -0.85, 34.93], [-5.18, -3.46, 33.76], [-6.98, -1.72, 33.74], [-2.46, -2.59, 33.7], [-4.27, -0.88, 32.47], [-3.42, -3.52, 31.39], [-5.18, -5.24, 31.53], [-6.1, -2.63, 31.34], [-4.38, -1.09, 30.03], [-7.03, -7.03, 40.68], [-8.72, -8.68, 40.68], [-2.47, -6.11, 40.8], [-7.88, -4.36, 39.91], [-8.79, -6.98, 38.46], [-3.37, -5.23, 38.46], [-6.08, -6.1, 38.49], [-7.88, -4.35, 37.38], [-6.97, -6.98, 36.13], [-8.79, -8.73, 36.13], [-2.48, -6.11, 36.13], [-7.89, -4.34, 34.93], [-8.78, -6.96, 33.74], [-3.37, -5.22, 33.77], [-6.1, -6.13, 33.78], [-7.89, -4.34, 32.47], [-6.98, -6.99, 31.44], [-8.71, -8.79, 31.25], [-2.47, -6.11, 31.39], [-8.07, -4.4, 29.99], [-7.03, -0.02, 40.68], [-1.51, -1.67, 40.68], [-6.08, -9.61, 40.8], [-4.27, -7.86, 39.91], [-5.18, -10.49, 38.46], [-6.97, -8.73, 38.46], [-9.68, -9.61, 38.49], [-4.28, -7.86, 37.38], [-10.57, -10.49, 36.13], [-1.58, -1.72, 36.13], [-6.08, -9.61, 36.13], [-4.27, -7.87, 34.92], [-5.17, -10.48, 33.77], [-6.99, -8.74, 33.76], [-9.62, -9.58, 33.74], [-4.25, -7.87, 32.5], [-10.54, -10.5, 31.47], [-1.62, -1.69, 31.29], [-6.08, -9.57, 31.46], [-4.42, -8.04, 29.95]], "relaxed_positions_A": [[-4.5, -10.05, 7.2], [-6.3, -9.04, 8.47], [-4.5, -1.59, 8.49], [-6.31, -6.6, 8.96], [-6.3, -1.27, 10.08], [-4.5, -6.89, 10.54], [-6.3, -3.63, 10.66], [-4.5, -9.26, 11.27], [-4.5, -3.94, 12.26], [-6.3, -8.91, 12.85], [-4.5, -1.59, 12.96], [-6.3, -6.56, 13.51], [-6.3, -1.3, 14.56], [-4.5, -6.85, 15.11], [-6.3, -3.66, 15.17], [-4.5, -9.22, 15.72], [-4.5, -3.96, 16.76], [-6.3, -8.92, 17.31], [-4.5, -1.59, 17.37], [-6.3, -6.56, 17.92], [-6.3, -1.3, 18.97], [-4.5, -6.85, 19.52], [-6.3, -3.66, 19.58], [-4.5, -9.22, 20.13], [-4.5, -3.96, 21.17], [-6.3, -8.92, 21.72], [-4.5, -1.59, 21.78], [-6.3, -6.56, 22.33], [-6.3, -1.3, 23.38], [-4.51, -6.83, 23.93], [-6.37, -3.66, 23.96], [-4.49, -9.16, 24.5], [-4.51, -3.98, 25.5], [-6.25, -9.12, 26.11], [-4.56, -1.73, 26.15], [-6.23, -8.16, 28.22], [-5.86, -2.1, 27.97], [-4.38, -10.46, 29.4], [-6.34, -4.42, 28.05], [-4.53, -5.46, 29.09], [-8.1, -10.05, 7.2], [-9.9, -9.04, 8.47], [-0.9, -1.59, 8.49], [-2.7, -6.6, 8.96], [-2.7, -1.27, 10.08], [-8.11, -6.89, 10.54], [-2.7, -3.63, 10.66], [-8.1, -9.26, 11.27], [-8.1, -3.94, 12.26], [-9.9, -8.91, 12.85], [-0.9, -1.59, 12.96], [-2.7, -6.56, 13.51], [-2.7, -1.3, 14.56], [-8.1, -6.85, 15.11], [-2.7, -3.66, 15.17], [-8.1, -9.22, 15.72], [-8.1, -3.96, 16.76], [-9.91, -8.92, 17.31], [-0.9, -1.59, 17.37], [-2.7, -6.56, 17.92], [-2.7, -1.3, 18.97], [-8.1, -6.85, 19.52], [-2.7, -3.66, 19.58], [-8.1, -9.22, 20.13], [-8.1, -3.96, 21.17], [-9.91, -8.92, 21.72], [-0.9, -1.59, 21.78], [-2.7, -6.56, 22.33], [-2.7, -1.3, 23.38], [-8.1, -6.86, 23.95], [-2.68, -3.62, 23.98], [-8.1, -9.19, 24.55], [-8.11, -4.11, 25.59], [-9.92, -9.03, 26.09], [-0.83, -1.88, 26.93], [-9.83, -8.12, 28.22], [-2.37, -2.31, 28.76], [-8.1, -9.63, 28.86], [-2.65, -4.52, 28.12], [-8.01, -6.71, 28.98], [-3.4, -3.5, 40.65], [-5.09, -5.14, 40.65], [-6.05, -2.57, 40.77], [-4.25, -0.82, 39.87], [-5.16, -3.44, 38.43], [-6.94, -1.69, 38.43], [-2.45, -2.56, 38.45], [-4.25, -0.81, 37.34], [-3.34, -3.44, 36.1], [-5.16, -5.19, 36.1], [-6.05, -2.57, 36.1], [-4.25, -0.83, 34.89], [-5.16, -3.43, 33.72], [-6.95, -1.69, 33.7], [-2.44, -2.56, 33.66], [-4.24, -0.81, 32.46], [-3.42, -3.48, 31.34], [-5.17, -5.24, 31.49], [-6.12, -2.61, 31.26], [-4.44, -1.16, 30.02], [-7.01, -7.0, 40.65], [-8.69, -8.65, 40.65], [-2.45, -6.07, 40.77], [-7.85, -4.32, 39.87], [-8.76, -6.95, 38.43], [-3.34, -5.19, 38.43], [-6.05, -6.07, 38.45], [-7.85, -4.32, 37.34], [-6.95, -6.95, 36.1], [-8.76, -8.7, 36.1], [-2.45, -6.07, 36.1], [-7.88, -4.32, 34.89], [-8.76, -6.93, 33.71], [-3.36, -5.19, 33.74], [-6.06, -6.1, 33.77], [-7.84, -4.3, 32.45], [-6.96, -6.99, 31.41], [-8.66, -8.77, 31.2], [-2.47, -6.06, 31.37], [-8.1, -4.43, 29.99], [-7.01, 0.01, 40.65], [-1.49, -1.64, 40.65], [-6.05, -9.58, 40.77], [-4.25, -7.83, 39.87], [-5.16, -10.46, 38.43], [-6.94, -8.7, 38.43], [-9.65, -9.58, 38.45], [-4.25, -7.83, 37.34], [-10.55, -10.46, 36.1], [-1.56, -1.69, 36.1], [-6.05, -9.58, 36.1], [-4.24, -7.84, 34.88], [-5.15, -10.45, 33.73], [-6.97, -8.71, 33.73], [-9.61, -9.55, 33.71], [-4.21, -7.84, 32.47], [-10.48, -10.49, 31.43], [-1.58, -1.66, 31.27], [-6.06, -9.57, 31.44], [-4.42, -8.06, 29.96]], "largest_force_eV_per_A": 0.055}, "notes_on_the_results": {"warnings": ["The joined cell has rearranged, moving an atom of S in GeS by 3.8 Å, and another search could end elsewhere.", "The crystals have begun to react or mix, and the values include that. These atoms have lost at least half of their shortest bonds to their own crystal, and are bonded to the other: 1 S of GeS (from Ge to Mo)."]}, "run_times": ["structure search with the learned potential PET-MAD and D3 (140 atoms): 292 s on 16 vCPUs (Intel Xeon).", "r²SCAN+rVV10 potentials and edges of a bulk crystal in our DFT code (8 atoms): 6 s on 16 vCPUs (Intel Xeon).", "HSE06 band edges of a bulk crystal in our DFT code (8 atoms): 6 s on 16 vCPUs (AMD EPYC).", "r²SCAN+rVV10 relaxation of a slab in our DFT code, 5 runs (60 to 140 atoms): 87 to 698 s each on 16 vCPUs (AMD EPYC, Intel Xeon).", "r²SCAN+rVV10 single point of a slab in our DFT code, 2 runs (140 atoms): 222 to 342 s each on 60 vCPUs (Intel Xeon).", "r²SCAN+rVV10 single point of a slab in our DFT code, 3 runs (60 to 80 atoms): 53 to 121 s each on 16 vCPUs (AMD EPYC, Intel Xeon)."]}